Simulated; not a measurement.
{"series": "Pd at the grain boundaries of Cu (fcc)", "what_changes": "the boundary", "about": "These values are gathered from the members' own records, and the series may have further members that aren't given here. A pair of members is compared in the methods that have both. The methods disagree on it if two put it in opposite orders, each by more than any stated margin, and it's otherwise too close to tell if one is within that margin. Signs are counted likewise. A percentage is null where the mean size is within the margin. Agreement between methods doesn't show that they're right.", "quantities": [{"quantity": "segregation energy, in eV: the guest's lowest form at the boundary less its lowest in the bulk, so negative where it's bound", "methods_and_checks": ["r²SCAN relaxations, from a learned potential's search, with the other methods as single points on those structures, scaled to their own lattices. They're at 0 K, with one guest in a small periodic cell. In our tests on 14 cases in metals, twice the area moved the lowest segregation energy by 0.04 eV on average (6% of the mean size, and at most 0.20 eV), and the change in the work of separation by 0.05 eV on average (5% of the mean size, and at most 0.39 eV). Harder searches on other potentials found a form over 0.05 eV lower, in the bulk or at the boundary, in none of 40 random cases, and on the faces in 1 of 40. This sort missed its lab check, of segregation energies in metals. Differences between guests' enthalpies in one metal were off by 0.43 eV, or 139% of their measured size. The median of three of our higher-energy boundaries stood for a polycrystal. Ours is the lowest site's energy at 0 K, while a measurement is made hot, and averages over many sites."], "members": [{"member": "Σ3 (111)[1-10] symmetric tilt boundary", "r²SCAN": 0.01, "PBEsol": 0.02, "RPBE": 0.01}, {"member": "Σ11 (113)[1-10] symmetric tilt boundary", "r²SCAN": -0.13, "PBEsol": -0.12, "RPBE": -0.1}, {"member": "Σ7 (111) twist boundary", "r²SCAN": -0.02, "PBEsol": -0.01, "RPBE": 0.0}, {"member": "Σ3 (112)[1-10] symmetric tilt boundary", "r²SCAN": -0.14, "PBEsol": -0.13, "RPBE": -0.1}, {"member": "Σ9 (114)[1-10] symmetric tilt boundary", "r²SCAN": -0.33, "PBEsol": -0.32, "RPBE": -0.25}, {"member": "Σ9 (111)/(-1-15)[1-10] asymmetric tilt boundary", "r²SCAN": -0.26, "PBEsol": -0.25, "RPBE": -0.19}, {"member": "Σ27 (115)[1-10] symmetric tilt boundary", "r²SCAN": -0.31, "PBEsol": -0.3, "RPBE": -0.23}, {"member": "Σ11 (332)[1-10] symmetric tilt boundary", "r²SCAN": -0.26, "PBEsol": -0.24, "RPBE": -0.18}, {"member": "Σ5 (001) twist boundary", "r²SCAN": -0.31, "PBEsol": -0.3, "RPBE": -0.23}, {"member": "Σ13 (320)[001] symmetric tilt boundary", "r²SCAN": -0.39, "PBEsol": -0.37, "RPBE": -0.28}, {"member": "Σ9 (221)[1-10] symmetric tilt boundary", "r²SCAN": -0.11, "PBEsol": -0.09, "RPBE": -0.07}, {"member": "Σ19 (331)[1-10] symmetric tilt boundary", "r²SCAN": -0.19, "PBEsol": -0.19, "RPBE": -0.14}, {"member": "Σ13 (431)[-111] symmetric tilt boundary", "r²SCAN": -0.33, "PBEsol": -0.31, "RPBE": -0.23}, {"member": "Σ13 (510)[001] symmetric tilt boundary", "r²SCAN": -0.5, "PBEsol": -0.49, "RPBE": -0.36}, {"member": "Σ7 (321)[-111] symmetric tilt boundary", "r²SCAN": -0.31, "PBEsol": -0.3, "RPBE": -0.23}, {"member": "Σ5 (310)[001] symmetric tilt boundary", "r²SCAN": -0.47, "PBEsol": -0.46, "RPBE": -0.34}, {"member": "Σ17 (410)[001] symmetric tilt boundary", "r²SCAN": -0.51, "PBEsol": -0.49, "RPBE": -0.37}, {"member": "Σ5 (210)[001] symmetric tilt boundary", "r²SCAN": -0.35, "PBEsol": -0.32, "RPBE": -0.25}], "agreement": {"margin": 0.05, "all methods": {"on_each_member's_sign": {"agree": 16, "disagree": 0, "too_close_to_tell": 2}, "on_each_pair's_order": {"agree": 112, "disagree": 0, "too_close_to_tell": 41}}, "PBEsol against r²SCAN": {"on_each_member's_sign": {"agree": 16, "disagree": 0, "too_close_to_tell": 2}, "on_each_pair's_order": {"agree": 120, "disagree": 0, "too_close_to_tell": 33}, "mean_difference": 0.0133, "mean_absolute_difference_as_percent_of_the_mean_size": 4.9, "mean_absolute_difference_in_changes_between_members_as_percent_of_their_mean_size": 3.9}, "RPBE against r²SCAN": {"on_each_member's_sign": {"agree": 16, "disagree": 0, "too_close_to_tell": 2}, "on_each_pair's_order": {"agree": 112, "disagree": 0, "too_close_to_tell": 41}, "mean_difference": 0.0761, "mean_absolute_difference_as_percent_of_the_mean_size": 27.8, "mean_absolute_difference_in_changes_between_members_as_percent_of_their_mean_size": 26.7}}}, {"quantity": "change in the ideal work of separation, in eV for each guest, when the boundary is parted into two free faces, with the guest in its lowest form on or just under either face", "methods_and_checks": ["r²SCAN relaxations, from a learned potential's search, with the other methods as single points on those structures, scaled to their own lattices. They're at 0 K, with one guest in a small periodic cell. In our tests on 14 cases in metals, twice the area moved the lowest segregation energy by 0.04 eV on average (6% of the mean size, and at most 0.20 eV), and the change in the work of separation by 0.05 eV on average (5% of the mean size, and at most 0.39 eV). Harder searches on other potentials found a form over 0.05 eV lower, in the bulk or at the boundary, in none of 40 random cases, and on the faces in 1 of 40. This sort passed its lab check, of the sign of a guest's effect on cohesion in metals. Most of those measurements are loose, and the size of the change is unchecked."], "members": [{"member": "Σ3 (111)[1-10] symmetric tilt boundary", "r²SCAN": -0.2, "PBEsol": -0.16, "RPBE": -0.14}, {"member": "Σ11 (113)[1-10] symmetric tilt boundary", "r²SCAN": 0.01, "PBEsol": 0.04, "RPBE": 0.03}, {"member": "Σ7 (111) twist boundary", "r²SCAN": -0.18, "PBEsol": -0.15, "RPBE": -0.15}, {"member": "Σ3 (112)[1-10] symmetric tilt boundary", "r²SCAN": 0.0, "PBEsol": 0.02, "RPBE": 0.01}, {"member": "Σ9 (114)[1-10] symmetric tilt boundary", "r²SCAN": 0.07, "PBEsol": 0.09, "RPBE": 0.07}, {"member": "Σ9 (111)/(-1-15)[1-10] asymmetric tilt boundary", "r²SCAN": 0.01, "PBEsol": 0.04, "RPBE": 0.02}, {"member": "Σ27 (115)[1-10] symmetric tilt boundary", "r²SCAN": 0.09, "PBEsol": 0.11, "RPBE": 0.07}, {"member": "Σ11 (332)[1-10] symmetric tilt boundary", "r²SCAN": 0.08, "PBEsol": 0.11, "RPBE": 0.06}, {"member": "Σ5 (001) twist boundary", "r²SCAN": 0.18, "PBEsol": 0.23, "RPBE": 0.16}, {"member": "Σ13 (320)[001] symmetric tilt boundary", "r²SCAN": 0.25, "PBEsol": 0.28, "RPBE": 0.2}, {"member": "Σ9 (221)[1-10] symmetric tilt boundary", "r²SCAN": -0.03, "PBEsol": -0.01, "RPBE": -0.02}, {"member": "Σ19 (331)[1-10] symmetric tilt boundary", "r²SCAN": 0.06, "PBEsol": 0.09, "RPBE": 0.06}, {"member": "Σ13 (431)[-111] symmetric tilt boundary", "r²SCAN": 0.2, "PBEsol": 0.2, "RPBE": 0.14}, {"member": "Σ13 (510)[001] symmetric tilt boundary", "r²SCAN": 0.36, "PBEsol": 0.38, "RPBE": 0.28}, {"member": "Σ7 (321)[-111] symmetric tilt boundary", "r²SCAN": 0.18, "PBEsol": 0.19, "RPBE": 0.14}, {"member": "Σ5 (310)[001] symmetric tilt boundary", "r²SCAN": 0.35, "PBEsol": 0.38, "RPBE": 0.29}, {"member": "Σ17 (410)[001] symmetric tilt boundary", "r²SCAN": 0.36, "PBEsol": 0.39, "RPBE": 0.29}, {"member": "Σ5 (210)[001] symmetric tilt boundary", "r²SCAN": 0.24, "PBEsol": 0.26, "RPBE": 0.2}], "agreement": {"margin": 0.05, "all methods": {"on_each_member's_sign": {"agree": 14, "disagree": 0, "too_close_to_tell": 4}, "on_each_pair's_order": {"agree": 119, "disagree": 0, "too_close_to_tell": 34}}, "PBEsol against r²SCAN": {"on_each_member's_sign": {"agree": 14, "disagree": 0, "too_close_to_tell": 4}, "on_each_pair's_order": {"agree": 125, "disagree": 0, "too_close_to_tell": 28}, "mean_difference": 0.0256, "mean_absolute_difference_as_percent_of_the_mean_size": 16.1, "mean_absolute_difference_in_changes_between_members_as_percent_of_their_mean_size": 6.0}, "RPBE against r²SCAN": {"on_each_member's_sign": {"agree": 14, "disagree": 0, "too_close_to_tell": 4}, "on_each_pair's_order": {"agree": 119, "disagree": 0, "too_close_to_tell": 34}, "mean_difference": -0.0178, "mean_absolute_difference_as_percent_of_the_mean_size": 21.1, "mean_absolute_difference_in_changes_between_members_as_percent_of_their_mean_size": 23.1}}}]}